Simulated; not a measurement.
{"material": "Pn-3m SiC₂N₄(100) on I4₁/a ZrGeO₄(001)", "family": "junctions of semiconductors and insulators", "design": {"substrate": "ZrGeO4", "film": "SiC2N4", "fit": 1}, "method": "One abrupt interface between two stoichiometric slabs in vacuum, at 0 K, with the film strained to the substrate. Indices are on the axes of each space group's standard setting. Each crystal was relaxed beforehand in r²SCAN+rVV10 in VASP. The learned potential PET-MAD ranked its faces and endings, and with D3 chose the arrangement, and but for magnetic metals and some other magnets set the film's thinning and inner displacements and each slab's far face, which DFT holds as they are. r²SCAN+rVV10 in our DFT code (PAW, 480 eV, dipole correction) relaxed up to 6 Å on each side of the interface, and the same atoms of each slab alone, for up to three pairs of endings. The values are those of the pair with the highest work of separation less the cost of its two cuts, which is the potential's less what the bare slabs gain in DFT. Band edges are those of the unstrained bulk crystals in HSE06, plus any spin–orbit shift from r²SCAN in VASP, lined up by the atoms' potentials in each slab's middle, and followed to the interface along any field there.", "check_against_measurements": {"summary": "The valence offsets were compared with published measurements on 103 pairs, whatever face was measured, and the conduction offsets on 40, many of them derived from measured gaps. They were 0.91 and 0.93 eV off (root mean square). Half of the valence offsets were within 0.38 eV, but 19 missed by over 1 eV, and the worst by 3.9 eV. Sorted afterwards, those with a face that is said to be made neutral by a partly filled plane, or with a warning of a field, did no better than predicting no change, and those with a gap of over 6 eV were about 1.2 eV off. The work and the dipole are unchecked. About a fifth of the library was added after this comparison: most of its magnets, ordered alloys and semimetals, every crystal of over 24 atoms, and those with Pr, Nd or a noble gas.", "properties": {"valence offset": {"bar": "missed, with a mean error in a change of 0.92 eV, against a bar of 0.35 and 1.76 for predicting no change", "least_change_taken_as_resolved": "0.95 eV"}, "conduction offset": {"bar": "missed, with a mean error in a change of 0.70 eV, against a bar of 0.35 and 1.42 for predicting no change", "least_change_taken_as_resolved": "0.95 eV"}}}, "known_limit": "Our DFT code often warns that a k-mesh, which is shifted off Γ, lacks the crystal's symmetry. For 107 bulk crystals with that warning, the HSE06 gaps were within 0.1 eV of VASP's. Its effect on the slabs is untested.", "warnings": ["Nothing tests how far the two crystals would react in time, or whether this interface could be grown. Other faces, endings or oxygen contents can give very different values."], "caution": "Some of these results are doubtful; see the notes after them.", "substrate": {"formula": "ZrGeO4", "space_group": "I4_1/a", "lattice_lengths_A": [4.869, 4.869, 10.553], "face": "(001)", "cells_in_the_ending": 1, "outer_planes_before_relaxing": "O₂, ZrGe at 0.9 Å, O₂ at 1.7 Å, O₂ at 2.6 Å", "on_the_relaxed_bare_face": "each element's outermost atom lies at a depth of 0.0 Å for O, 0.7 Å for Ge and 1.0 Å for Zr", "hse06_gap_eV": 5.82, "r2scan_rvv10_gap_without_spin_orbit_coupling_eV": 4.63, "spin_orbit_coupling_included": true, "bare_ionisation_energy_eV": 8.82, "bare_electron_affinity_eV": 3.0}, "film": {"formula": "SiC2N4", "space_group": "Pn-3m", "lattice_lengths_A": [6.639, 6.639, 6.639], "face": "(100)", "cells_in_the_ending": 1, "outer_planes_before_relaxing": "N, C at 0.7 Å, N at 1.4 Å, Si at 2.4 Å (the cut goes through a plane of N₂, and leaves it partly filled, with N)", "on_the_relaxed_bare_face": "each element's outermost atom lies at a depth of 0.0 Å for N, 0.0 Å for C and 0.9 Å for Si", "note": "The lattice lengths are the unstrained crystal's, and the bare levels the strained film's.", "hse06_gap_eV": 5.56, "r2scan_rvv10_gap_without_spin_orbit_coupling_eV": 4.79, "spin_orbit_coupling_included": false, "bare_ionisation_energy_eV": 8.73, "bare_electron_affinity_eV": 3.17}, "fit": "1 cell of SiC₂N₄(100) on 2 of ZrGeO₄(001), with [001] along [110], in 47.4 Å² and 126 atoms; the film is strained by +3.7% and +3.7% in the plane and −7.9% along its normal", "values": {"valence_offset_eV": 1.21, "conduction_offset_eV": 0.95, "work_of_separation_J_per_m2": 1.13, "shortest_distance_across_A": 1.68, "interface_dipole_eV": 1.13, "alignment": "staggered (type II), with the lower conduction edge in ZrGeO₄ and the higher valence edge in SiC₂N₄"}, "standard_errors": {}, "definitions": {"valence_offset_eV": "The film's valence edge less the substrate's.", "conduction_offset_eV": "The film's conduction edge less the substrate's.", "work_of_separation_J_per_m2": "The energy to part the interface into two relaxed slabs, with the film still strained.", "shortest_distance_across_A": "The shortest distance between an atom of the substrate and one of the film.", "interface_dipole_eV": "How far joining raises the film's levels against the substrate's, from where a common vacuum level puts them."}, "search": ["the learned potential PET-MAD, with D3's dispersion, relaxed 32 placings, and has a work of separation of 1.15 J/m² for this one", "ZrGeO₄ ends, before relaxing and in one cell of its face, in O₂, ZrGe at 0.9 Å, O₂ at 1.7 Å, O₂ at 2.6 Å", "SiC₂N₄ ends, before relaxing and in one cell of its face, in N, C at 0.7 Å, N at 1.4 Å, Si at 2.4 Å (the cut goes through a plane of N₂, and leaves it partly filled, with N)"], "other_endings": [], "bonding": "shortest distance across 1.68 Å (Si–O, the film's atom first); contacts within 1.17 times their covalent radii and 0.7 Å of both atoms' shortest: Si–O 2.1 per nm² at 1.68 Å, N–Zr 4.2 per nm² at 2.40–2.52 Å", "structure": {"cell_A": [[4.869, 4.869, 0.0], [-4.869, 4.869, 0.0], [0.0, 0.0, 50.4]], "symbols": "O O Zr Ge O O O O Zr Ge O O O O Zr Ge O O O O Zr Ge O O O O Zr Ge O O O O Zr Ge O O O O Zr Ge O O O O Zr Ge O O O O Zr Ge O O O O Zr Ge O O O O Zr Ge O O O O Zr Ge O O O O Zr Ge O O O O Zr Ge O O N C N Si N N C C N N Si N N C C N N Si N N C C N N Si N N C C N N Si N N C C N N Si N C N", "substrate_atoms": 84, "positions_from_the_learned_potential_A": [[-1.05, 8.5, 7.69], [1.04, 1.23, 7.69], [2.43, 2.43, 8.65], [-0.0, 9.74, 8.42], [-1.25, 5.75, 9.36], [1.25, 3.98, 9.36], [1.32, 1.59, 10.39], [-1.32, 8.14, 10.39], [2.43, 4.87, 11.2], [-0.0, 7.3, 11.21], [0.84, 3.74, 12.06], [-0.84, 6.0, 12.07], [-3.27, 6.01, 12.99], [3.27, 3.73, 12.99], [0.0, 0.0, 13.85], [2.43, 2.43, 13.85], [1.14, 3.27, 14.72], [-1.14, 6.46, 14.72], [3.73, 4.03, 15.63], [-3.73, 5.71, 15.63], [-0.0, 2.43, 16.49], [-2.43, 4.87, 16.49], [-1.59, 6.17, 17.36], [1.59, 3.57, 17.36], [-0.84, 8.44, 18.26], [0.84, 1.3, 18.26], [2.43, 2.43, 19.13], [0.0, 0.0, 19.13], [-1.3, 5.71, 20.0], [1.3, 4.03, 20.0], [1.31, 1.59, 20.92], [-1.31, 8.15, 20.92], [2.45, 4.88, 21.81], [0.02, 7.33, 21.74], [0.86, 3.71, 22.67], [-0.85, 6.01, 22.56], [-3.28, 6.08, 23.63], [3.28, 3.79, 23.67], [-4.71, 4.81, 24.46], [2.46, 2.48, 24.51], [1.23, 3.44, 25.51], [-1.04, 6.53, 25.17], [-1.05, 3.63, 7.69], [1.04, 6.1, 7.69], [2.43, 7.3, 8.65], [-0.0, 4.87, 8.42], [3.62, 5.75, 9.36], [-3.62, 3.98, 9.36], [1.32, 6.46, 10.39], [-1.32, 3.28, 10.39], [-2.43, 4.87, 11.2], [-0.0, 2.43, 11.21], [0.84, 8.61, 12.06], [-0.84, 1.13, 12.07], [1.59, 6.01, 12.99], [-1.59, 3.73, 12.99], [0.0, 4.87, 13.85], [2.43, 7.3, 13.85], [1.14, 8.14, 14.72], [-1.14, 1.59, 14.72], [-1.14, 4.03, 15.63], [1.14, 5.71, 15.63], [-0.0, 7.3, 16.49], [2.43, 4.87, 16.49], [3.27, 6.17, 17.36], [-3.27, 3.57, 17.36], [-0.84, 3.57, 18.26], [0.84, 6.17, 18.26], [-2.43, 2.43, 19.13], [0.0, 4.87, 19.13], [3.57, 5.71, 20.0], [-3.57, 4.03, 20.0], [1.32, 6.47, 20.92], [-1.29, 3.28, 20.91], [-2.44, 4.85, 21.74], [0.0, 2.43, 21.78], [0.82, 8.65, 22.59], [-0.82, 1.13, 22.63], [1.59, 5.95, 23.57], [-1.59, 3.69, 23.55], [-0.12, 4.97, 24.26], [2.53, 7.19, 24.49], [1.15, 8.02, 25.17], [-1.13, 1.35, 25.31], [1.0, 4.34, 42.71], [1.86, 3.71, 42.22], [2.72, 2.9, 41.63], [-0.81, 8.23, 40.86], [0.23, 7.11, 40.21], [4.6, 4.9, 40.65], [0.14, 5.94, 39.86], [0.08, 1.06, 40.1], [0.12, 4.82, 39.47], [0.45, 2.07, 39.59], [0.29, 3.4, 38.56], [1.7, 3.57, 37.67], [-1.1, 3.17, 37.67], [2.74, 3.38, 37.09], [-2.13, 3.38, 37.07], [-1.1, 8.05, 36.49], [-3.17, 3.6, 36.48], [0.3, 8.25, 35.54], [0.49, 6.85, 34.6], [-4.78, 4.78, 34.61], [0.28, 5.82, 34.01], [0.3, 0.95, 34.03], [0.09, 4.78, 33.43], [0.51, 1.98, 33.43], [0.3, 3.38, 32.5], [1.7, 3.57, 31.55], [-1.1, 3.17, 31.56], [2.74, 3.38, 30.97], [-2.13, 3.38, 30.96], [-1.1, 8.05, 30.38], [-3.17, 3.6, 30.37], [0.26, 8.49, 29.48], [0.45, 7.36, 28.23], [-0.02, 0.31, 28.91], [0.76, 6.24, 27.91], [0.21, 1.4, 28.47], [1.11, 5.14, 27.57], [0.42, 2.54, 28.13], [0.42, 3.7, 26.95], [-1.09, 4.13, 26.27], [-2.18, 4.76, 26.44], [-3.21, 5.34, 26.4]], "relaxed_positions_A": [[-1.05, 8.5, 7.69], [1.04, 1.23, 7.69], [2.43, 2.43, 8.65], [-0.0, 9.74, 8.42], [-1.25, 5.75, 9.36], [1.25, 3.98, 9.36], [1.32, 1.59, 10.39], [-1.32, 8.14, 10.39], [2.43, 4.87, 11.2], [-0.0, 7.3, 11.21], [0.84, 3.74, 12.06], [-0.84, 6.0, 12.07], [-3.27, 6.01, 12.99], [3.27, 3.73, 12.99], [0.0, 0.0, 13.85], [2.43, 2.43, 13.85], [1.14, 3.27, 14.72], [-1.14, 6.46, 14.72], [3.73, 4.03, 15.63], [-3.73, 5.71, 15.63], [0.0, 2.43, 16.49], [-2.43, 4.87, 16.49], [-1.59, 6.17, 17.36], [1.59, 3.57, 17.36], [-0.84, 8.44, 18.26], [0.84, 1.3, 18.26], [2.43, 2.43, 19.13], [0.0, 0.0, 19.13], [-1.3, 5.71, 20.0], [1.3, 4.03, 20.0], [1.31, 1.59, 20.92], [-1.31, 8.15, 20.92], [2.45, 4.88, 21.82], [0.01, 7.33, 21.75], [0.86, 3.7, 22.67], [-0.85, 6.0, 22.56], [-3.29, 6.08, 23.64], [3.27, 3.78, 23.67], [-4.71, 4.8, 24.47], [2.46, 2.47, 24.52], [1.22, 3.42, 25.51], [-1.03, 6.53, 25.16], [-1.05, 3.63, 7.69], [1.04, 6.1, 7.69], [2.43, 7.3, 8.65], [-0.0, 4.87, 8.42], [3.62, 5.75, 9.36], [-3.62, 3.98, 9.36], [1.32, 6.46, 10.39], [-1.32, 3.28, 10.39], [-2.43, 4.87, 11.2], [-0.0, 2.43, 11.21], [0.84, 8.61, 12.06], [-0.84, 1.13, 12.07], [1.59, 6.01, 12.99], [-1.59, 3.73, 12.99], [0.0, 4.87, 13.85], [2.43, 7.3, 13.85], [1.14, 8.14, 14.72], [-1.14, 1.59, 14.72], [-1.14, 4.03, 15.63], [1.14, 5.71, 15.63], [0.0, 7.3, 16.49], [2.43, 4.87, 16.49], [3.27, 6.17, 17.36], [-3.27, 3.57, 17.36], [-0.84, 3.57, 18.26], [0.84, 6.17, 18.26], [-2.43, 2.43, 19.13], [0.0, 4.87, 19.13], [3.57, 5.71, 20.0], [-3.57, 4.03, 20.0], [1.31, 6.47, 20.92], [-1.29, 3.28, 20.9], [-2.44, 4.85, 21.75], [0.0, 2.43, 21.79], [0.82, 8.65, 22.59], [-0.83, 1.13, 22.63], [1.6, 5.95, 23.58], [-1.58, 3.68, 23.55], [-0.11, 4.97, 24.28], [2.53, 7.19, 24.5], [1.15, 8.02, 25.17], [-1.12, 1.34, 25.31], [0.98, 4.36, 42.7], [1.84, 3.73, 42.21], [2.7, 2.92, 41.62], [-0.83, 8.25, 40.85], [0.21, 7.13, 40.2], [4.58, 4.92, 40.64], [0.12, 5.96, 39.85], [0.06, 1.08, 40.09], [0.1, 4.84, 39.46], [0.43, 2.09, 39.58], [0.27, 3.42, 38.55], [1.68, 3.59, 37.66], [-1.12, 3.19, 37.66], [2.72, 3.4, 37.08], [-2.15, 3.41, 37.06], [-1.12, 8.07, 36.48], [-3.19, 3.62, 36.47], [0.28, 8.27, 35.53], [0.47, 6.87, 34.59], [-4.8, 4.8, 34.6], [0.26, 5.84, 34.0], [0.28, 0.97, 34.02], [0.07, 4.8, 33.42], [0.49, 2.0, 33.42], [0.28, 3.4, 32.49], [1.68, 3.59, 31.54], [-1.12, 3.19, 31.55], [2.72, 3.4, 30.96], [-2.15, 3.41, 30.95], [-1.12, 8.07, 30.37], [-3.19, 3.62, 30.36], [0.25, 8.5, 29.47], [0.42, 7.39, 28.21], [-0.03, 0.33, 28.9], [0.74, 6.27, 27.88], [0.22, 1.42, 28.48], [1.1, 5.17, 27.51], [0.44, 2.57, 28.15], [0.41, 3.72, 26.95], [-1.11, 4.11, 26.29], [-2.19, 4.78, 26.47], [-3.2, 5.38, 26.4]], "largest_force_eV_per_A": 0.072}, "notes_on_the_results": {"warnings": ["SiC₂N₄'s bare levels, and so the dipole, are those of its partly filled plane, and may be far from a real surface's. So may the line-up, where the crystals hardly bond.", "The joined cell has rearranged, moving an atom of N in SiC₂N₄ by 2.8 Å, and another search could end elsewhere.", "Alone, the slab of SiC₂N₄ has rearranged, moving an atom of C by 2.7 Å. Its bare levels are that slab's, and the work is measured against it."]}, "run_times": ["structure search with the learned potential PET-MAD and D3 (126 atoms): 335 s on 16 vCPUs (Intel Xeon).", "r²SCAN+rVV10 potentials and edges of a bulk crystal in our DFT code, 2 runs (12 to 14 atoms): 5 to 6 s each on 16 vCPUs (AMD EPYC).", "HSE06 band edges of a bulk crystal in our DFT code, 2 runs (12 to 14 atoms): 7 to 14 s each on 16 vCPUs (AMD EPYC).", "r²SCAN+rVV10 relaxation of a slab in our DFT code, 3 runs (42 to 126 atoms): 47 to 124 s each on 16 vCPUs (AMD EPYC).", "r²SCAN+rVV10 single point of a slab in our DFT code, 3 runs (42 to 126 atoms): 32 to 140 s each on 16 vCPUs (AMD EPYC, Intel Xeon)."]}